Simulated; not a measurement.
{"kind": "a ferroelectric domain wall in a random alloy", "material": "Al₀.₆₆₇Y₀.₁₆₇B₀.₁₆₇N", "phase": "wurtzite (P6₃mc), whose non-polar parent has flat hexagonal layers. That phase is assumed, and needn't be the stable one, nor switch in practice", "condition": "on its own relaxed lattice", "wall": "180° wall on (10-10), the zigzag inversion boundary IDB*", "method": "Plane-wave PAW DFT at 0 K, with no applied field and no zero-point energy, in the DFT code, whose builds are named with the runs below. The main method is r²SCAN+rVV10, on whose forces the structures were relaxed. The periodic cell has 216 sites and two walls, and is 25 Å long. The learned potential PET-MAD proposed some starts and steps.", "no_result": "On relaxing in r²SCAN+rVV10, even a single domain didn't stay polar throughout. In its two polarities, 3 and 2 of its 54 rows went nearly halfway to reversing, or further.", "run_times": ["r²SCAN+rVV10 relaxation of the unit cell, with starts or steps proposed by the learned potential PET-MAD, and its Berry phases (4 atoms): 26 s on 8 vCPUs (AMD EPYC).", "r²SCAN+rVV10 relaxations and elastic bands of a clean wall in the DFT code, with starts or steps proposed by the learned potential PET-MAD (36 atoms): 259 s on 8 vCPUs (AMD EPYC).", "r²SCAN+rVV10 single points, with a search for lower electronic states (36 atoms): 39 s on 8 vCPUs (AMD EPYC).", "r²SCAN+rVV10 relaxations of the alloy's two single domains, in the DFT code, with starts or steps proposed by the learned potential PET-MAD (216 atoms): 1,355 s on 16 vCPUs (AMD EPYC)."]}